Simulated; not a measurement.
{"material": "P6₃/mmc Ti₂AlN(0001) on P2/c GdTaO₄(010)", "family": "metals on semiconductors and insulators", "design": {"substrate": "GdTaO4", "film": "Ti2AlN", "fit": 1}, "method": "One abrupt interface between two stoichiometric slabs in vacuum, at 0 K, with the film strained to the substrate. Indices are on the axes of each space group's standard setting. Each crystal was relaxed beforehand in r²SCAN+rVV10 in VASP. The learned potential PET-MAD ranked its faces and endings, and with D3 chose the arrangement, and but for magnetic metals and some other magnets set the film's thinning and inner displacements and each slab's far face, which DFT holds as they are. r²SCAN+rVV10 in our DFT code (PAW, 480 eV, dipole correction) relaxed up to 6 Å on each side of the interface, and the same atoms of each slab alone, for up to three pairs of endings. The values are those of the pair with the highest work of separation less the cost of its two cuts, which is the potential's less what the bare slabs gain in DFT. Band edges are those of the unstrained bulk crystals in HSE06, plus any spin–orbit shift from r²SCAN in VASP, lined up by the atoms' potentials in each slab's middle, and followed to the interface along any field there.", "check_against_measurements": {"summary": "The barriers were compared with published measurements on 249 pairs, whatever face was measured and with a pair's two barriers related by its measured gap, and were 0.45 eV off for electrons and 0.53 for holes (root mean square), with the largest misses on wide gaps. Their differences between two substrates under one metal beat predicting none, though for electrons only narrowly without the gaps of over 5 eV, but those between two metals on one substrate didn't: they were 0.44 eV off against 0.38, though 70% of those measured at 0.2 eV or more had the right sign. The works were compared with those of 62 pairs, mostly from liquid drops on ceramics or glass and then raised by 28% (the median by which the solid metals' calculated surface energies exceed their liquids' measured surface tensions), and were 0.76 J/m² too high on average, most of all on nitrides, SiC and diamond, and their differences were worse than predicting none (1.04 against 0.54 J/m²). The dipole is unchecked. Where two metals' barriers were calculated to differ by 0.65 eV or more, the measured difference was typically a third of that, so a ranking of metals is the calculation's, and may not hold in real contacts. The 25 electron barriers that were calculated at 0.6 eV or less, with 1.5 eV or more for holes, were 0.5 eV too low on average. About a fifth of the library was added after this comparison: most of its magnets, ordered alloys and semimetals, every crystal of over 24 atoms, and those with Pr, Nd or a noble gas. Eleven electron barriers with those metals, seven of them Cr's, were then 0.77 eV off, or 0.43 without Cr on BN, which was 2.2 eV too low. Three more were stopped unfinished.", "properties": {"electron barrier": {"bar": "missed, with an error in a change of substrate of 0.63 eV, against a bar of 0.40 and 1.31 for predicting no change", "least_change_taken_as_resolved": "0.65 eV"}, "hole barrier": {"bar": "missed, with an error in a change of substrate of 0.80 eV, against a bar of 0.40 and 1.71 for predicting no change", "least_change_taken_as_resolved": "0.8 eV"}}, "failed": {"a barrier's change between two metals on one substrate": "an error of 0.44 eV, against a bar of 0.40 and 0.38 for predicting no change", "work of separation": "an error in a change of 1.04 J/m², against a bar of 0.45 and 0.54 for predicting no change"}}, "known_limit": "Against measurements of liquid metals on crystals with a gap, this method's works of separation did worse than predicting no change. They are those of ideal, clean faces, and can be many times the measured ones, above all on diamond, SiC and nitrides. Where our DFT code holds a lanthanide's 4f shell in the core, it uses pslibrary's PAW files with an added f projector. That projector was set by agreement with VASP, so a repeat in VASP isn't wholly independent.", "warnings": ["The 4f electrons of Gd are held in the core, as for a trivalent atom, by pslibrary's PAW files with an added f projector that was set by agreement with VASP.", "Nothing tests how far the two crystals would react in time, or whether this interface could be grown. Other faces, endings or oxygen contents can give very different values."], "caution": "Some of these results are doubtful; see the notes after them.", "substrate": {"formula": "GdTaO4", "space_group": "P2/c", "lattice_lengths_A": [5.141, 5.462, 5.326], "face": "(010)", "cells_in_the_ending": 1, "outer_planes_before_relaxing": "O₂, Gd at 0.8 Å, Ta at 1.2 Å, O₂ at 1.9 Å", "on_the_relaxed_bare_face": "each element's outermost atom lies at a depth of 0.0 Å for O, 0.9 Å for Gd and 1.1 Å for Ta", "hse06_gap_eV": 5.6, "r2scan_rvv10_gap_without_spin_orbit_coupling_eV": 4.54, "spin_orbit_coupling_included": true, "bare_ionisation_energy_eV": 8.5, "bare_electron_affinity_eV": 2.9}, "film": {"formula": "Ti2AlN", "space_group": "P6_3/mmc", "lattice_lengths_A": [2.975, 2.975, 13.605], "face": "(0001)", "cells_in_the_ending": 1, "outer_planes_before_relaxing": "Ti, N at 1.2 Å, Ti at 2.3 Å", "on_the_relaxed_bare_face": "each element's outermost atom lies at a depth of 0.0 Å for Ti, 1.2 Å for N and 4.6 Å for Al", "note": "The lattice lengths are the unstrained crystal's, and the bare levels the strained film's.", "bare_work_function_eV": 4.89}, "fit": "11 cells of Ti₂AlN(0001) on 3 of GdTaO₄(010), with [1-100] along [100], in 81.6 Å² and 232 atoms; the film is strained by +1.0% and −4.2% in the plane and +1.1% along its normal", "values": {"electron_barrier_eV": 0.88, "hole_barrier_eV": 4.72, "work_of_separation_J_per_m2": 2.4, "shortest_distance_across_A": 2.09, "interface_dipole_eV": 1.11}, "standard_errors": {}, "definitions": {"electron_barrier_eV": "The substrate's conduction edge less the Fermi level.", "hole_barrier_eV": "The Fermi level less the substrate's valence edge.", "work_of_separation_J_per_m2": "The energy to part the interface into two relaxed slabs, with the film still strained.", "shortest_distance_across_A": "The shortest distance between an atom of the substrate and one of the film.", "interface_dipole_eV": "How far joining raises the film's levels against the substrate's, from where a common vacuum level puts them."}, "search": ["the learned potential PET-MAD, with D3's dispersion, relaxed 32 placings of 2 pairs of endings, and has a work of separation of 2.89 J/m² for this one", "GdTaO₄ ends, before relaxing and in one cell of its face, in O₂, Gd at 0.8 Å, Ta at 1.2 Å, O₂ at 1.9 Å", "Ti₂AlN ends, before relaxing and in one cell of its face, in Ti, N at 1.2 Å, Ti at 2.3 Å", "the potential has no spin, and was given Y in place of Gd"], "other_endings": [], "bonding": "shortest distance across 2.09 Å (Ti–O, the film's atom first); contacts within 1.17 times their covalent radii and 0.7 Å of both atoms' shortest: Ti–O 19.6 per nm² at 2.09–2.29 Å", "structure": {"cell_A": [[5.141, 0.0, 0.0], [1.857, 15.869, 0.0], [0.0, 0.0, 48.0]], "symbols": "O O Gd Ta O O O O Ta Gd O O O O Gd Ta O O O O Ta Gd O O O O Gd Ta O O O O Ta Gd O O O O Gd Ta O O O O Ta Gd O O O O Gd Ta O O O O Ta Gd O O O O Gd Ta O O O O Ta Gd O O O O Gd Ta O O O O Ta Gd O O O O Gd Ta O O O O Ta Gd O O O O Gd Ta O O O O Ta Gd O O O O Gd Ta O O O O Ta Gd O O O O Gd Ta O O O O Ta Gd O O O O Gd Ta O O O O Ta Gd O O Al Ti N Ti Al Ti N Ti Al Ti N Ti Al Ti N Ti Al Ti N Ti Al Ti N Ti Al Ti N Ti Al Ti N Ti Al Ti N Ti Al Ti N Ti Al Ti N Ti Al Ti N Ti Al Ti N Ti Al Ti N Ti Al Ti N Ti Al Ti N Ti Al Ti N Ti Al Ti N Ti Al Ti N Ti Al Ti N Ti Al Ti N Ti Al Ti N Ti", "substrate_atoms": 144, "positions_from_the_learned_potential_A": [[2.05, 5.06, 7.11], [4.02, 2.88, 7.11], [5.29, 1.32, 8.07], [3.03, 3.97, 8.22], [1.66, 2.73, 8.95], [4.41, 5.21, 8.96], [4.06, 2.58, 9.76], [1.39, 0.06, 9.76], [2.72, 1.32, 10.45], [5.61, 3.97, 10.8], [3.91, 0.51, 11.63], [1.54, 2.14, 11.63], [1.85, 4.75, 12.53], [4.22, 3.18, 12.53], [0.15, 1.32, 13.35], [3.03, 3.97, 13.75], [1.7, 2.69, 14.46], [4.37, 5.24, 14.46], [4.06, 2.6, 15.14], [1.39, 0.04, 15.14], [2.73, 1.32, 15.85], [0.46, 3.97, 16.25], [3.91, 0.54, 17.07], [1.54, 2.1, 17.07], [1.85, 4.75, 17.99], [4.22, 3.18, 17.99], [0.15, 1.32, 18.81], [3.03, 3.97, 19.21], [1.7, 2.69, 19.92], [4.37, 5.24, 19.92], [4.06, 2.6, 20.6], [1.39, 0.04, 20.6], [2.73, 1.32, 21.32], [0.46, 3.97, 21.71], [3.91, 0.54, 22.54], [1.54, 2.1, 22.54], [1.83, 4.71, 23.44], [4.25, 3.23, 23.51], [0.19, 1.33, 24.23], [3.0, 3.95, 24.68], [1.73, 2.64, 25.44], [4.23, 5.32, 25.53], [4.1, 2.56, 26.06], [1.44, 0.08, 25.96], [2.85, 1.16, 26.85], [5.57, 3.98, 26.85], [4.56, 0.79, 28.1], [1.95, 2.39, 28.17], [2.67, 10.35, 7.11], [4.64, 8.17, 7.11], [5.91, 6.61, 8.07], [3.65, 9.26, 8.22], [2.28, 8.01, 8.95], [5.03, 10.5, 8.96], [4.67, 7.87, 9.76], [2.01, 5.35, 9.76], [3.34, 6.61, 10.45], [6.22, 9.26, 10.8], [4.53, 5.8, 11.63], [2.16, 7.43, 11.63], [2.47, 10.04, 12.53], [4.84, 8.47, 12.53], [0.77, 6.61, 13.35], [3.65, 9.26, 13.75], [2.32, 7.98, 14.46], [4.99, 10.53, 14.46], [4.68, 7.89, 15.14], [2.01, 5.33, 15.14], [3.34, 6.61, 15.85], [1.08, 9.26, 16.25], [4.53, 5.83, 17.07], [2.16, 7.39, 17.07], [2.47, 10.04, 17.99], [4.84, 8.47, 17.99], [0.77, 6.61, 18.81], [3.65, 9.26, 19.21], [2.32, 7.98, 19.92], [4.99, 10.53, 19.92], [4.68, 7.89, 20.6], [2.01, 5.33, 20.6], [3.34, 6.61, 21.32], [1.08, 9.26, 21.71], [4.53, 5.83, 22.54], [2.16, 7.39, 22.54], [2.41, 10.01, 23.44], [4.86, 8.49, 23.46], [5.87, 6.59, 24.19], [3.63, 9.26, 24.63], [2.25, 7.94, 25.35], [4.95, 10.63, 25.31], [4.54, 7.98, 26.07], [1.83, 5.41, 25.94], [3.14, 6.61, 26.84], [6.18, 9.32, 26.67], [4.58, 6.52, 28.23], [2.0, 7.93, 28.14], [3.29, 15.64, 7.11], [5.25, 13.46, 7.11], [6.53, 11.9, 8.07], [4.27, 14.55, 8.22], [2.9, 13.3, 8.95], [5.64, 15.79, 8.96], [5.29, 13.16, 9.76], [2.63, 10.64, 9.76], [3.96, 11.9, 10.45], [6.84, 14.55, 10.8], [5.14, 11.09, 11.63], [2.78, 12.72, 11.63], [3.09, 15.33, 12.53], [5.45, 13.76, 12.53], [1.39, 11.9, 13.35], [4.27, 14.55, 13.75], [2.94, 13.27, 14.46], [5.61, 15.82, 14.46], [5.3, 13.18, 15.14], [2.63, 10.62, 15.14], [3.96, 11.9, 15.85], [1.7, 14.55, 16.25], [5.14, 11.12, 17.07], [2.78, 12.68, 17.07], [3.09, 15.33, 17.99], [5.45, 13.76, 17.99], [1.39, 11.9, 18.81], [4.27, 14.55, 19.21], [2.94, 13.27, 19.92], [5.61, 15.82, 19.92], [5.3, 13.18, 20.6], [2.63, 10.62, 20.6], [3.96, 11.9, 21.32], [1.7, 14.55, 21.71], [5.14, 11.12, 22.54], [2.78, 12.68, 22.54], [3.09, 15.3, 23.44], [5.49, 13.79, 23.39], [1.42, 11.92, 24.17], [4.32, 14.56, 24.6], [3.04, 13.24, 25.39], [5.68, 15.81, 25.4], [5.44, 13.13, 25.91], [2.64, 10.65, 26.01], [4.04, 11.99, 26.77], [1.79, 14.51, 26.87], [5.09, 10.78, 28.07], [2.5, 12.37, 28.04], [1.72, 10.9, 40.89], [5.92, 12.32, 38.64], [5.12, 10.87, 37.46], [1.69, 10.87, 36.28], [5.9, 12.29, 34.06], [1.71, 10.86, 31.84], [5.12, 10.91, 30.7], [5.95, 12.31, 29.37], [4.23, 12.34, 40.89], [3.29, 13.76, 38.64], [2.49, 12.32, 37.46], [4.19, 12.31, 36.28], [3.26, 13.74, 34.06], [4.2, 12.32, 31.85], [2.49, 12.32, 30.7], [3.29, 13.72, 29.47], [4.1, 15.23, 40.89], [1.3, 0.78, 38.64], [2.36, 15.2, 37.46], [4.06, 15.19, 36.28], [1.28, 0.75, 34.06], [4.03, 15.2, 31.82], [2.32, 15.2, 30.65], [1.19, 0.75, 29.39], [6.73, 13.78, 40.89], [5.79, 15.21, 38.64], [4.99, 13.76, 37.46], [6.7, 13.75, 36.28], [5.77, 15.18, 34.06], [6.69, 13.76, 31.81], [4.98, 13.75, 30.66], [5.67, 15.25, 29.48], [2.11, 2.24, 40.89], [1.17, 3.67, 38.64], [0.37, 2.22, 37.46], [2.08, 2.21, 36.28], [1.15, 3.64, 34.06], [2.06, 2.2, 31.84], [0.34, 2.2, 30.68], [1.2, 3.63, 29.62], [4.75, 0.8, 40.89], [3.8, 2.22, 38.64], [3.01, 0.77, 37.46], [4.71, 0.77, 36.28], [3.78, 2.2, 34.06], [4.69, 0.76, 31.82], [2.95, 0.8, 30.64], [3.76, 2.23, 29.45], [1.98, 5.13, 40.89], [1.04, 6.55, 38.64], [5.38, 5.1, 37.46], [1.95, 5.09, 36.28], [1.02, 6.52, 34.06], [1.98, 5.11, 31.86], [5.42, 5.11, 30.7], [1.09, 6.5, 29.4], [4.62, 3.69, 40.89], [3.67, 5.11, 38.64], [2.88, 3.66, 37.46], [4.58, 3.65, 36.28], [3.65, 5.08, 34.06], [4.58, 3.65, 31.85], [2.89, 3.66, 30.71], [3.72, 5.11, 29.5], [1.85, 8.01, 40.89], [6.05, 9.44, 38.64], [5.25, 7.99, 37.46], [1.82, 7.98, 36.28], [6.03, 9.41, 34.06], [1.84, 7.97, 31.83], [5.29, 7.98, 30.66], [6.03, 9.49, 29.55], [4.49, 6.57, 40.89], [3.54, 7.99, 38.64], [2.75, 6.54, 37.46], [4.45, 6.54, 36.28], [3.52, 7.97, 34.06], [4.49, 6.54, 31.84], [2.79, 6.54, 30.67], [3.58, 7.95, 29.51], [4.36, 9.46, 40.89], [3.42, 10.88, 38.64], [2.62, 9.43, 37.46], [4.32, 9.42, 36.28], [3.39, 10.85, 34.06], [4.32, 9.42, 31.83], [2.63, 9.43, 30.64], [3.43, 10.94, 29.45]], "relaxed_positions_A": [[2.05, 5.06, 7.11], [4.02, 2.88, 7.11], [5.29, 1.32, 8.07], [3.03, 3.97, 8.22], [1.66, 2.73, 8.95], [4.41, 5.21, 8.96], [4.06, 2.58, 9.76], [1.39, 0.06, 9.76], [2.72, 1.32, 10.45], [5.61, 3.97, 10.8], [3.91, 0.51, 11.63], [1.54, 2.14, 11.63], [1.85, 4.75, 12.53], [4.22, 3.18, 12.53], [0.15, 1.32, 13.35], [3.03, 3.97, 13.75], [1.7, 2.69, 14.46], [4.37, 5.24, 14.46], [4.06, 2.6, 15.14], [1.39, 0.04, 15.14], [2.73, 1.32, 15.85], [0.46, 3.97, 16.25], [3.91, 0.54, 17.07], [1.54, 2.1, 17.07], [1.85, 4.75, 17.99], [4.22, 3.18, 17.99], [0.15, 1.32, 18.81], [3.03, 3.97, 19.21], [1.7, 2.69, 19.92], [4.37, 5.24, 19.92], [4.06, 2.6, 20.6], [1.39, 0.04, 20.6], [2.73, 1.32, 21.32], [0.46, 3.97, 21.71], [3.91, 0.54, 22.54], [1.54, 2.1, 22.54], [1.86, 4.68, 23.43], [4.23, 3.18, 23.48], [0.18, 1.33, 24.31], [3.02, 3.92, 24.69], [1.74, 2.65, 25.46], [4.36, 5.24, 25.37], [4.09, 2.6, 26.14], [1.38, 0.1, 26.03], [2.79, 1.2, 26.93], [5.65, 4.05, 26.98], [4.4, 0.79, 28.17], [1.84, 2.39, 28.26], [2.67, 10.35, 7.11], [4.64, 8.17, 7.11], [5.91, 6.61, 8.07], [3.65, 9.26, 8.22], [2.28, 8.01, 8.95], [5.03, 10.5, 8.96], [4.67, 7.87, 9.76], [2.01, 5.35, 9.76], [3.34, 6.61, 10.45], [6.22, 9.26, 10.8], [4.53, 5.8, 11.63], [2.16, 7.43, 11.63], [2.47, 10.04, 12.53], [4.84, 8.47, 12.53], [0.77, 6.61, 13.35], [3.65, 9.26, 13.75], [2.32, 7.98, 14.46], [4.99, 10.53, 14.46], [4.68, 7.89, 15.14], [2.01, 5.33, 15.14], [3.34, 6.61, 15.85], [1.08, 9.26, 16.25], [4.53, 5.83, 17.07], [2.16, 7.39, 17.07], [2.47, 10.04, 17.99], [4.84, 8.47, 17.99], [0.77, 6.61, 18.81], [3.65, 9.26, 19.21], [2.32, 7.98, 19.92], [4.99, 10.53, 19.92], [4.68, 7.89, 20.6], [2.01, 5.33, 20.6], [3.34, 6.61, 21.32], [1.08, 9.26, 21.71], [4.53, 5.83, 22.54], [2.16, 7.39, 22.54], [2.49, 10.04, 23.46], [4.87, 8.52, 23.41], [5.94, 6.61, 24.21], [3.72, 9.31, 24.66], [2.42, 7.96, 25.34], [5.04, 10.57, 25.43], [4.8, 7.85, 25.92], [1.97, 5.4, 25.92], [3.4, 6.62, 26.65], [6.31, 9.2, 26.94], [4.61, 6.0, 28.03], [2.19, 7.21, 28.01], [3.29, 15.64, 7.11], [5.25, 13.46, 7.11], [6.53, 11.9, 8.07], [4.27, 14.55, 8.22], [2.9, 13.3, 8.95], [5.64, 15.79, 8.96], [5.29, 13.16, 9.76], [2.63, 10.64, 9.76], [3.96, 11.9, 10.45], [6.84, 14.55, 10.8], [5.14, 11.09, 11.63], [2.78, 12.72, 11.63], [3.09, 15.33, 12.53], [5.45, 13.76, 12.53], [1.39, 11.9, 13.35], [4.27, 14.55, 13.75], [2.94, 13.27, 14.46], [5.61, 15.82, 14.46], [5.3, 13.18, 15.14], [2.63, 10.62, 15.14], [3.96, 11.9, 15.85], [1.7, 14.55, 16.25], [5.14, 11.12, 17.07], [2.78, 12.68, 17.07], [3.09, 15.33, 17.99], [5.45, 13.76, 17.99], [1.39, 11.9, 18.81], [4.27, 14.55, 19.21], [2.94, 13.27, 19.92], [5.61, 15.82, 19.92], [5.3, 13.18, 20.6], [2.63, 10.62, 20.6], [3.96, 11.9, 21.32], [1.7, 14.55, 21.71], [5.14, 11.12, 22.54], [2.78, 12.68, 22.54], [3.1, 15.3, 23.48], [5.48, 13.79, 23.46], [1.43, 11.9, 24.29], [4.3, 14.56, 24.68], [3.02, 13.25, 25.45], [5.63, 15.82, 25.45], [5.4, 13.12, 26.0], [2.7, 10.62, 26.08], [4.03, 11.99, 26.88], [1.75, 14.53, 26.98], [5.01, 10.82, 28.17], [2.45, 12.42, 28.09], [1.54, 10.92, 41.05], [5.74, 12.35, 38.8], [4.94, 10.9, 37.62], [1.5, 10.89, 36.44], [5.72, 12.32, 34.22], [1.52, 10.93, 31.99], [4.93, 10.98, 30.86], [5.8, 12.36, 29.51], [4.04, 12.37, 41.05], [3.1, 13.79, 38.8], [2.3, 12.34, 37.62], [4.01, 12.33, 36.44], [3.08, 13.76, 34.22], [4.02, 12.37, 31.98], [2.32, 12.37, 30.81], [3.15, 13.75, 29.59], [3.91, 15.25, 41.05], [1.11, 0.8, 38.8], [2.17, 15.22, 37.62], [3.88, 15.22, 36.44], [1.09, 0.78, 34.22], [3.89, 15.24, 31.94], [2.17, 15.23, 30.77], [1.03, 0.82, 29.53], [6.55, 13.81, 41.05], [5.61, 15.23, 38.8], [4.81, 13.78, 37.62], [6.52, 13.77, 36.44], [5.59, 15.2, 34.22], [6.52, 13.8, 31.95], [4.83, 13.78, 30.76], [5.59, 15.26, 29.62], [1.92, 2.27, 41.05], [0.98, 3.69, 38.8], [0.19, 2.24, 37.62], [1.89, 2.23, 36.44], [0.96, 3.66, 34.22], [1.91, 2.23, 31.99], [0.19, 2.23, 30.81], [1.09, 3.64, 29.75], [4.56, 0.82, 41.05], [3.62, 2.25, 38.8], [2.82, 0.8, 37.62], [4.53, 0.79, 36.44], [3.6, 2.22, 34.22], [4.54, 0.8, 31.97], [2.81, 0.83, 30.75], [3.6, 2.26, 29.58], [1.8, 5.15, 41.05], [0.85, 6.58, 38.8], [5.2, 5.13, 37.62], [1.76, 5.12, 36.44], [0.83, 6.55, 34.22], [1.79, 5.17, 31.96], [5.24, 5.15, 30.77], [0.87, 6.62, 29.51], [4.43, 3.71, 41.05], [3.49, 5.13, 38.8], [2.69, 3.68, 37.62], [4.4, 3.68, 36.44], [3.47, 5.11, 34.22], [4.43, 3.69, 31.97], [2.75, 3.7, 30.85], [3.57, 5.12, 29.61], [1.67, 8.04, 41.05], [5.87, 9.46, 38.8], [5.07, 8.01, 37.62], [1.63, 8.0, 36.44], [5.84, 9.43, 34.22], [1.64, 8.01, 31.95], [5.04, 8.04, 30.78], [5.79, 9.57, 29.74], [4.3, 6.59, 41.05], [3.36, 8.02, 38.8], [2.56, 6.57, 37.62], [4.27, 6.56, 36.44], [3.34, 7.99, 34.22], [4.28, 6.58, 31.94], [2.58, 6.6, 30.73], [3.28, 8.13, 29.6], [4.17, 9.48, 41.05], [3.23, 10.9, 38.8], [2.43, 9.45, 37.62], [4.14, 9.45, 36.44], [3.21, 10.88, 34.22], [4.14, 9.47, 32.0], [2.42, 9.51, 30.83], [3.26, 10.94, 29.57]], "largest_force_eV_per_A": 0.492}, "notes_on_the_results": {"warnings": ["Relaxation hadn't settled in the joined cell (0.49 eV/Å)."]}, "run_times": ["structure search with the learned potential PET-MAD and D3 (232 atoms): 346 s on 16 vCPUs (Intel Xeon).", "r²SCAN+rVV10 potentials and edges of a bulk crystal in our DFT code (12 atoms): 5 s on 16 vCPUs (AMD EPYC).", "HSE06 band edges of a bulk crystal in our DFT code (12 atoms): 31 s on 16 vCPUs (AMD EPYC).", "r²SCAN+rVV10 relaxation of a slab in our DFT code, 4 runs (144 to 232 atoms): 1,727 to 25,398 s each on 16 vCPUs (Intel Xeon).", "r²SCAN+rVV10 single point of a slab in our DFT code, 2 runs (144 to 232 atoms): 636 to 5,817 s each on 16 vCPUs (Intel Xeon).", "r²SCAN+rVV10 relaxation of a slab in our DFT code (88 atoms): 179 s on 16 vCPUs (Intel Xeon).", "r²SCAN+rVV10 single point of a slab in our DFT code (88 atoms): 133 s on 16 vCPUs (Intel Xeon)."]}